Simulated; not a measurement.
{"series": "Thermal ALD from [Cu(iPr-amd)]2 and AlH3(N(CH3)3)", "what_changes": "the film or its face", "about": "These values are gathered from the members' own records, and the series may have further members that aren't given here. A pair of members is compared in the methods that have both. The methods disagree on it if two put it in opposite orders, each by more than any stated margin, and it's otherwise too close to tell if one is within that margin. Signs are counted likewise. A percentage is null where the mean size is within the margin. Agreement between methods doesn't show that they're right.", "quantities": [{"quantity": "the lowest temperature at which the film grows, limited or not, in K", "methods_and_checks": ["Our own mean-field simulations of thermal ALD on one face of the film, every 25 °C from 50 to 650 °C, with rate constants from plane-wave DFT: rev-vdW-DF2's structures and vibrations, and each functional's single points. Doses are 10 Pa of the precursor for 2 s and 100 Pa of each co-reactant for 10 s. optB88-vdW is close kin to rev-vdW-DF2, and RPBE has no dispersion, which can give a molecule a false barrier to landing. The model has only the film's own surface and buries free carbon only where a quantity says so, so it can miss the decomposition that ends a real window. It assumes that by-products never return, so that an uphill cycle can run, that a dose of Si or B limits itself, and that just one layer of a compound film can react in a cycle, and mixes freely. It also assumes that H and a co-reactant's own species don't crowd the precursor's, though in DFT's layers they do. Many windows rest on that, so a note gives rev-vdW-DF2's value with shared crowding where it differs. Each cycle has its own list of steps, whose choice can change a carbon-bearing precursor's growth hundreds of times, and decide whether there is any. A full layer can jam, since a step's products need their whole size in it, which can give a false lack of growth. Growth can be very sensitive to those sizes: making one residue 7% smaller cut one cycle's a hundredfold, and giving fragments that differ only in H their own sizes, in place of one, moved some onsets by over 200 K, in several functionals alike. Growth counts as the film's where it's near its composition, the precursor doesn't go on depositing with its residues, and no one foreign solid stays favoured, with over one atom a nm² of its foreign elements on the face, through all the doses (in unlimited growth, the precursor's) of the last cycle, or of most of the last ones where they swing. One usually is after some dose, so a real film may be impure. Growth doesn't count as self-limited where a longer dose of the precursor, or of a co-reactant with Al or Zn, was found to raise the deposit steeply, to several layers. All four functionals put every checked deposition from a halide, a carbonyl or RuO4 too far uphill, by about half of its enthalpy's mean size, so a lack of growth, or etching, may be false even where they agree. This model missed our pass mark against published processes (70% of each outcome right, and temperatures within 50 K, better than guessing their median and 75% in order). So did an earlier version, whose cases guided its changes. It ran at its own doses, on flat faces, and is fitted to no case, but wasn't built blind to any. Growth counted, self-limited or not, at any temperature that the paper tried, unless one foreign solid stayed favoured. The figures are rev-vdW-DF2's. Its new cases are too few for a pass. Of 6 processes that grew the metal, it grew it in 3, but all of those are just old cases with one more dose. In 6 that grew an oxide or a nitride, it grew no metal, but nothing else either. For 7 precursors, its temperatures of decomposition were a mean 219 K from the published ones (42% of the absolute temperature; +162 K with its sign), or 120 K (23%; +40 K) if their carbon can become graphite, against 85 K for guessing their median. Many of the published ones are only upper bounds, and one is disputed. On the old cases, which are no test of the changes, it grew the metal in 19 of the 24 that did (RPBE in 4, and rev-vdW-DF2 in 2 if every adsorbate crowds every other), and wrongly in 3 of the 11 that didn't. It was off by 78 K (16%; +58 K) in 18 lowest reported temperatures of growth, against 47 K for guessing, and by 267 K (50%; +255 K) in 8 of decomposition, or 126 K (24%; +37 K) with graphite, against 86 K. Temperatures outside 50 to 650 °C count as those ends, and without graphite 9 of the 15 precursors didn't decompose below 650 °C. Most of the processes that grew the metal burn the ligands of Ru, Rh or Ir, and none confirms the model's growth from a chloride, or of a silicide or an aluminide. The model also missed our pass mark on published processes for Co, Cu, Ni, Pt, W and four nitrides, with no silicide or aluminide among them. They were listed beforehand, but the model was then changed after runs on closely related cycles, and a few weren't calculated. In rev-vdW-DF2 it grew the metal in 13 of 15 that did (7 if every adsorbate crowds every other, and 4 in RPBE), though two of those were only a Cu precursor's own decomposition. The count stayed at 13 until more of nitrogen's steps were added, which made it 14, but that came after these results had been seen, so the gain is no test. It grew the metal in just 2 of 12 more that had been set aside as poorer tests. It grew a conducting nitride in 2 of 10 that did, and only from 450 °C. Of 28 that gave an oxide, another nitride or nothing, it wrongly grew the conductor in 11 (4 with that crowding), and nothing in 14. With O₂ or O₃ as the only co-reactant, all 12 processes of Co, Cu, Ni and W really gave oxides, but it gave the metal in 7. It was off by a mean 122 K (23% of the absolute temperature; +89 K with its sign) in 11 lowest reported temperatures of growth, most of all on the nitrides, against 79 K for guessing their median. In 11 temperatures of decomposition, many only bounds and none on Cu or Ni, it was off by 264 K (51%; +264 K), or 135 K (26%; +84 K) with graphite, against 66 K. Those figures count as 650 °C the 2 that didn't grow below that, and the 7 that didn't decompose (1 with graphite)."], "members": [{"member": "Cu(111)", "note": "None up to 923 K in rev-vdW-DF2, r²SCAN+rVV10, optB88-vdW and RPBE. As the precursor lands, a ligand already lets go of much of its hold on the metal, so its binding includes that, and its first barriers aren't those of the whole molecule. Whether a search finds such a form is partly chance, and can make similar precursors' binding differ by over 2 eV. The precursor's carbon has no sink in the model's main runs, so any that stays shuts the face, and limits the growth by assumption. A lack of deposition by the precursor alone, or a window's upper end, is therefore no sign that it's stable. In the other limit, if its carbon can also become graphite with no barrier, which may be too easy, the precursor alone first goes on depositing at 50 °C in rev-vdW-DF2. Only bare C atoms and chains become graphite, so any other fragments can jam the face, and delay that by over 100 K."}, {"member": "η₂-CuAl(001)", "note": "None up to 923 K in rev-vdW-DF2, r²SCAN+rVV10 and RPBE. Perhaps lower in optB88-vdW. Any metal from the precursor by itself grows at this compound face's rates, though it would soon cover the face, so such growth may be false. As the precursor lands, a ligand already lets go of much of its hold on the metal, so its binding includes that, and its first barriers aren't those of the whole molecule. Whether a search finds such a form is partly chance, and can make similar precursors' binding differ by over 2 eV. The precursor's carbon has no sink in the model's main runs, so any that stays shuts the face, and limits the growth by assumption. A lack of deposition by the precursor alone, or a window's upper end, is therefore no sign that it's stable. In the other limit, if its carbon can also become graphite with no barrier, which may be too easy, the precursor alone first goes on depositing at 525 °C in rev-vdW-DF2. Only bare C atoms and chains become graphite, so any other fragments can jam the face, and delay that by over 100 K. In rev-vdW-DF2 at 400 °C a dose converts or removes nearly all of the main solid in the one layer within reach, so with a deeper reach it might go on.", "optB88-vdW": 323.0}, {"member": "θ-CuAl₂(001)", "note": "None up to 923 K in rev-vdW-DF2, r²SCAN+rVV10, optB88-vdW and RPBE. The cycles already deposit from 323 K in optB88-vdW (solid AlN), and only the favouring of that solid keeps this from counting. How much of it would form wasn't calculated. As the precursor lands, a ligand already lets go of much of its hold on the metal, so its binding includes that, and its first barriers aren't those of the whole molecule. Whether a search finds such a form is partly chance, and can make similar precursors' binding differ by over 2 eV. The precursor's carbon has no sink in the model's main runs, so any that stays shuts the face, and limits the growth by assumption. A lack of deposition by the precursor alone, or a window's upper end, is therefore no sign that it's stable. In the other limit, if its carbon can also become graphite with no barrier, which may be too easy, the precursor alone still stops up to 650 °C in rev-vdW-DF2. Other residues, or fragments that don't reach bare C, can still shut the face, so that is no sign of stability either. Near or below the simulated amounts of Cu* and N*, DFT's layers rebuild the face or react, so their saturation is unsure, and a real face may go on reacting."}, {"member": "θ-CuAl₂(101)", "note": "None up to 923 K in rev-vdW-DF2, r²SCAN+rVV10 and optB88-vdW. The cycles already deposit from 873 K in optB88-vdW (solid AlN), and only the favouring of that solid keeps this from counting. How much of it would form wasn't calculated. Any metal from the precursor by itself grows at this compound face's rates, though it would soon cover the face, so such growth may be false. As the precursor lands, a ligand already lets go of much of its hold on the metal, so its binding includes that, and its first barriers aren't those of the whole molecule. Whether a search finds such a form is partly chance, and can make similar precursors' binding differ by over 2 eV. The precursor's carbon has no sink in the model's main runs, so any that stays shuts the face, and limits the growth by assumption. A lack of deposition by the precursor alone, or a window's upper end, is therefore no sign that it's stable. In the other limit, if its carbon can also become graphite with no barrier, which may be too easy, the precursor alone first goes on depositing at 400 °C in rev-vdW-DF2. Only bare C atoms and chains become graphite, so any other fragments can jam the face, and delay that by over 100 K. In rev-vdW-DF2 at 50 to 300 and 400 °C a dose converts or removes nearly all of the main solid in the one layer within reach, so with a deeper reach it might go on. Near or below the simulated amounts of Cu*, iPr-amd*, C* and N*, DFT's layers rebuild the face or react, so their saturation is unsure, and a real face may go on reacting.", "RPBE": 373.0}]}, {"quantity": "the lowest temperature at which the precursor by itself goes on depositing its metal, or a carbide, nitride, oxide or phosphide of it, in K", "methods_and_checks": ["Our own mean-field simulations of thermal ALD on one face of the film, every 25 °C from 50 to 650 °C, with rate constants from plane-wave DFT: rev-vdW-DF2's structures and vibrations, and each functional's single points. Doses are 10 Pa of the precursor for 2 s and 100 Pa of each co-reactant for 10 s. optB88-vdW is close kin to rev-vdW-DF2, and RPBE has no dispersion, which can give a molecule a false barrier to landing. The model has only the film's own surface and buries free carbon only where a quantity says so, so it can miss the decomposition that ends a real window. It assumes that by-products never return, so that an uphill cycle can run, that a dose of Si or B limits itself, and that just one layer of a compound film can react in a cycle, and mixes freely. It also assumes that H and a co-reactant's own species don't crowd the precursor's, though in DFT's layers they do. Many windows rest on that, so a note gives rev-vdW-DF2's value with shared crowding where it differs. Each cycle has its own list of steps, whose choice can change a carbon-bearing precursor's growth hundreds of times, and decide whether there is any. A full layer can jam, since a step's products need their whole size in it, which can give a false lack of growth. Growth can be very sensitive to those sizes: making one residue 7% smaller cut one cycle's a hundredfold, and giving fragments that differ only in H their own sizes, in place of one, moved some onsets by over 200 K, in several functionals alike. Growth counts as the film's where it's near its composition, the precursor doesn't go on depositing with its residues, and no one foreign solid stays favoured, with over one atom a nm² of its foreign elements on the face, through all the doses (in unlimited growth, the precursor's) of the last cycle, or of most of the last ones where they swing. One usually is after some dose, so a real film may be impure. Growth doesn't count as self-limited where a longer dose of the precursor, or of a co-reactant with Al or Zn, was found to raise the deposit steeply, to several layers. All four functionals put every checked deposition from a halide, a carbonyl or RuO4 too far uphill, by about half of its enthalpy's mean size, so a lack of growth, or etching, may be false even where they agree. This model missed our pass mark against published processes (70% of each outcome right, and temperatures within 50 K, better than guessing their median and 75% in order). So did an earlier version, whose cases guided its changes. It ran at its own doses, on flat faces, and is fitted to no case, but wasn't built blind to any. Growth counted, self-limited or not, at any temperature that the paper tried, unless one foreign solid stayed favoured. The figures are rev-vdW-DF2's. Its new cases are too few for a pass. Of 6 processes that grew the metal, it grew it in 3, but all of those are just old cases with one more dose. In 6 that grew an oxide or a nitride, it grew no metal, but nothing else either. For 7 precursors, its temperatures of decomposition were a mean 219 K from the published ones (42% of the absolute temperature; +162 K with its sign), or 120 K (23%; +40 K) if their carbon can become graphite, against 85 K for guessing their median. Many of the published ones are only upper bounds, and one is disputed. On the old cases, which are no test of the changes, it grew the metal in 19 of the 24 that did (RPBE in 4, and rev-vdW-DF2 in 2 if every adsorbate crowds every other), and wrongly in 3 of the 11 that didn't. It was off by 78 K (16%; +58 K) in 18 lowest reported temperatures of growth, against 47 K for guessing, and by 267 K (50%; +255 K) in 8 of decomposition, or 126 K (24%; +37 K) with graphite, against 86 K. Temperatures outside 50 to 650 °C count as those ends, and without graphite 9 of the 15 precursors didn't decompose below 650 °C. Most of the processes that grew the metal burn the ligands of Ru, Rh or Ir, and none confirms the model's growth from a chloride, or of a silicide or an aluminide. The model also missed our pass mark on published processes for Co, Cu, Ni, Pt, W and four nitrides, with no silicide or aluminide among them. They were listed beforehand, but the model was then changed after runs on closely related cycles, and a few weren't calculated. In rev-vdW-DF2 it grew the metal in 13 of 15 that did (7 if every adsorbate crowds every other, and 4 in RPBE), though two of those were only a Cu precursor's own decomposition. The count stayed at 13 until more of nitrogen's steps were added, which made it 14, but that came after these results had been seen, so the gain is no test. It grew the metal in just 2 of 12 more that had been set aside as poorer tests. It grew a conducting nitride in 2 of 10 that did, and only from 450 °C. Of 28 that gave an oxide, another nitride or nothing, it wrongly grew the conductor in 11 (4 with that crowding), and nothing in 14. With O₂ or O₃ as the only co-reactant, all 12 processes of Co, Cu, Ni and W really gave oxides, but it gave the metal in 7. It was off by a mean 122 K (23% of the absolute temperature; +89 K with its sign) in 11 lowest reported temperatures of growth, most of all on the nitrides, against 79 K for guessing their median. In 11 temperatures of decomposition, many only bounds and none on Cu or Ni, it was off by 264 K (51%; +264 K), or 135 K (26%; +84 K) with graphite, against 66 K. Those figures count as 650 °C the 2 that didn't grow below that, and the 7 that didn't decompose (1 with graphite)."], "members": [{"member": "Cu(111)", "note": "No temperature can be given in RPBE. Perhaps lower in rev-vdW-DF2, r²SCAN+rVV10 and optB88-vdW. As the precursor lands, a ligand already lets go of much of its hold on the metal, so its binding includes that, and its first barriers aren't those of the whole molecule. Whether a search finds such a form is partly chance, and can make similar precursors' binding differ by over 2 eV. The precursor's carbon has no sink in the model's main runs, so any that stays shuts the face, and limits the growth by assumption. A lack of deposition by the precursor alone, or a window's upper end, is therefore no sign that it's stable. In the other limit, if its carbon can also become graphite with no barrier, which may be too easy, the precursor alone first goes on depositing at 50 °C in rev-vdW-DF2. Only bare C atoms and chains become graphite, so any other fragments can jam the face, and delay that by over 100 K.", "rev-vdW-DF2": 323.0, "r²SCAN+rVV10": 323.0, "optB88-vdW": 323.0}, {"member": "η₂-CuAl(001)", "note": "Any metal from the precursor by itself grows at this compound face's rates, though it would soon cover the face, so such growth may be false. As the precursor lands, a ligand already lets go of much of its hold on the metal, so its binding includes that, and its first barriers aren't those of the whole molecule. Whether a search finds such a form is partly chance, and can make similar precursors' binding differ by over 2 eV. The precursor's carbon has no sink in the model's main runs, so any that stays shuts the face, and limits the growth by assumption. A lack of deposition by the precursor alone, or a window's upper end, is therefore no sign that it's stable. In the other limit, if its carbon can also become graphite with no barrier, which may be too easy, the precursor alone first goes on depositing at 525 °C in rev-vdW-DF2. Only bare C atoms and chains become graphite, so any other fragments can jam the face, and delay that by over 100 K.", "rev-vdW-DF2": 823.0, "r²SCAN+rVV10": 823.0, "optB88-vdW": 848.0, "RPBE": 723.0}, {"member": "θ-CuAl₂(001)", "note": "No temperature can be given in rev-vdW-DF2, r²SCAN+rVV10, optB88-vdW and RPBE. As the precursor lands, a ligand already lets go of much of its hold on the metal, so its binding includes that, and its first barriers aren't those of the whole molecule. Whether a search finds such a form is partly chance, and can make similar precursors' binding differ by over 2 eV. The precursor's carbon has no sink in the model's main runs, so any that stays shuts the face, and limits the growth by assumption. A lack of deposition by the precursor alone, or a window's upper end, is therefore no sign that it's stable. In the other limit, if its carbon can also become graphite with no barrier, which may be too easy, the precursor alone still stops up to 650 °C in rev-vdW-DF2. Other residues, or fragments that don't reach bare C, can still shut the face, so that is no sign of stability either. Near or below the simulated amounts of Cu* and N*, DFT's layers rebuild the face or react, so their saturation is unsure, and a real face may go on reacting."}, {"member": "θ-CuAl₂(101)", "note": "With shared crowding, 648 K. Any metal from the precursor by itself grows at this compound face's rates, though it would soon cover the face, so such growth may be false. As the precursor lands, a ligand already lets go of much of its hold on the metal, so its binding includes that, and its first barriers aren't those of the whole molecule. Whether a search finds such a form is partly chance, and can make similar precursors' binding differ by over 2 eV. The precursor's carbon has no sink in the model's main runs, so any that stays shuts the face, and limits the growth by assumption. A lack of deposition by the precursor alone, or a window's upper end, is therefore no sign that it's stable. In the other limit, if its carbon can also become graphite with no barrier, which may be too easy, the precursor alone first goes on depositing at 400 °C in rev-vdW-DF2. Only bare C atoms and chains become graphite, so any other fragments can jam the face, and delay that by over 100 K. Near or below the simulated amounts of Cu*, iPr-amd*, C* and N*, DFT's layers rebuild the face or react, so their saturation is unsure, and a real face may go on reacting.", "rev-vdW-DF2": 598.0, "r²SCAN+rVV10": 498.0, "optB88-vdW": 623.0, "RPBE": 523.0}], "agreement": {"margin": 25.0, "all methods but RPBE": {"on_each_member's_sign": {"agree": 3, "disagree": 0}, "on_each_pair's_order": {"agree": 3, "disagree": 0}}, "all methods": {"on_each_member's_sign": {"agree": 3, "disagree": 0}, "on_each_pair's_order": {"agree": 3, "disagree": 0}}, "r²SCAN+rVV10 against rev-vdW-DF2": {"on_each_member's_sign": {"agree": 3, "disagree": 0}, "on_each_pair's_order": {"agree": 3, "disagree": 0}, "mean_difference": -33.3, "mean_absolute_difference_as_percent_of_the_mean_size": 5.7, "mean_absolute_difference_in_changes_between_members_as_percent_of_their_mean_size": 20.0}, "optB88-vdW against rev-vdW-DF2": {"on_each_member's_sign": {"agree": 3, "disagree": 0}, "on_each_pair's_order": {"agree": 3, "disagree": 0}, "mean_difference": 16.7, "mean_absolute_difference_as_percent_of_the_mean_size": 2.9, "mean_absolute_difference_in_changes_between_members_as_percent_of_their_mean_size": 5.0}, "RPBE against rev-vdW-DF2": {"on_each_member's_sign": {"agree": 2, "disagree": 0}, "on_each_pair's_order": {"agree": 1, "disagree": 0}, "mean_difference": -87.5, "mean_absolute_difference_as_percent_of_the_mean_size": 12.3, "mean_absolute_difference_in_changes_between_members_as_percent_of_their_mean_size": 11.1}}}, {"quantity": "the lowest temperature at which one dose of the precursor by itself leaves a C atom a nm² in broken ligands, in K", "methods_and_checks": ["Our own mean-field simulations of thermal ALD on one face of the film, every 25 °C from 50 to 650 °C, with rate constants from plane-wave DFT: rev-vdW-DF2's structures and vibrations, and each functional's single points. Doses are 10 Pa of the precursor for 2 s and 100 Pa of each co-reactant for 10 s. optB88-vdW is close kin to rev-vdW-DF2, and RPBE has no dispersion, which can give a molecule a false barrier to landing. The model has only the film's own surface and buries free carbon only where a quantity says so, so it can miss the decomposition that ends a real window. It assumes that by-products never return, so that an uphill cycle can run, that a dose of Si or B limits itself, and that just one layer of a compound film can react in a cycle, and mixes freely. It also assumes that H and a co-reactant's own species don't crowd the precursor's, though in DFT's layers they do. Many windows rest on that, so a note gives rev-vdW-DF2's value with shared crowding where it differs. Each cycle has its own list of steps, whose choice can change a carbon-bearing precursor's growth hundreds of times, and decide whether there is any. A full layer can jam, since a step's products need their whole size in it, which can give a false lack of growth. Growth can be very sensitive to those sizes: making one residue 7% smaller cut one cycle's a hundredfold, and giving fragments that differ only in H their own sizes, in place of one, moved some onsets by over 200 K, in several functionals alike. Growth counts as the film's where it's near its composition, the precursor doesn't go on depositing with its residues, and no one foreign solid stays favoured, with over one atom a nm² of its foreign elements on the face, through all the doses (in unlimited growth, the precursor's) of the last cycle, or of most of the last ones where they swing. One usually is after some dose, so a real film may be impure. Growth doesn't count as self-limited where a longer dose of the precursor, or of a co-reactant with Al or Zn, was found to raise the deposit steeply, to several layers. All four functionals put every checked deposition from a halide, a carbonyl or RuO4 too far uphill, by about half of its enthalpy's mean size, so a lack of growth, or etching, may be false even where they agree. This model missed our pass mark against published processes (70% of each outcome right, and temperatures within 50 K, better than guessing their median and 75% in order). So did an earlier version, whose cases guided its changes. It ran at its own doses, on flat faces, and is fitted to no case, but wasn't built blind to any. Growth counted, self-limited or not, at any temperature that the paper tried, unless one foreign solid stayed favoured. The figures are rev-vdW-DF2's. Its new cases are too few for a pass. Of 6 processes that grew the metal, it grew it in 3, but all of those are just old cases with one more dose. In 6 that grew an oxide or a nitride, it grew no metal, but nothing else either. For 7 precursors, its temperatures of decomposition were a mean 219 K from the published ones (42% of the absolute temperature; +162 K with its sign), or 120 K (23%; +40 K) if their carbon can become graphite, against 85 K for guessing their median. Many of the published ones are only upper bounds, and one is disputed. On the old cases, which are no test of the changes, it grew the metal in 19 of the 24 that did (RPBE in 4, and rev-vdW-DF2 in 2 if every adsorbate crowds every other), and wrongly in 3 of the 11 that didn't. It was off by 78 K (16%; +58 K) in 18 lowest reported temperatures of growth, against 47 K for guessing, and by 267 K (50%; +255 K) in 8 of decomposition, or 126 K (24%; +37 K) with graphite, against 86 K. Temperatures outside 50 to 650 °C count as those ends, and without graphite 9 of the 15 precursors didn't decompose below 650 °C. Most of the processes that grew the metal burn the ligands of Ru, Rh or Ir, and none confirms the model's growth from a chloride, or of a silicide or an aluminide. The model also missed our pass mark on published processes for Co, Cu, Ni, Pt, W and four nitrides, with no silicide or aluminide among them. They were listed beforehand, but the model was then changed after runs on closely related cycles, and a few weren't calculated. In rev-vdW-DF2 it grew the metal in 13 of 15 that did (7 if every adsorbate crowds every other, and 4 in RPBE), though two of those were only a Cu precursor's own decomposition. The count stayed at 13 until more of nitrogen's steps were added, which made it 14, but that came after these results had been seen, so the gain is no test. It grew the metal in just 2 of 12 more that had been set aside as poorer tests. It grew a conducting nitride in 2 of 10 that did, and only from 450 °C. Of 28 that gave an oxide, another nitride or nothing, it wrongly grew the conductor in 11 (4 with that crowding), and nothing in 14. With O₂ or O₃ as the only co-reactant, all 12 processes of Co, Cu, Ni and W really gave oxides, but it gave the metal in 7. It was off by a mean 122 K (23% of the absolute temperature; +89 K with its sign) in 11 lowest reported temperatures of growth, most of all on the nitrides, against 79 K for guessing their median. In 11 temperatures of decomposition, many only bounds and none on Cu or Ni, it was off by 264 K (51%; +264 K), or 135 K (26%; +84 K) with graphite, against 66 K. Those figures count as 650 °C the 2 that didn't grow below that, and the 7 that didn't decompose (1 with graphite)."], "members": [{"member": "Cu(111)", "note": "Perhaps lower in rev-vdW-DF2 and r²SCAN+rVV10. As the precursor lands, a ligand already lets go of much of its hold on the metal, so its binding includes that, and its first barriers aren't those of the whole molecule. Whether a search finds such a form is partly chance, and can make similar precursors' binding differ by over 2 eV. The precursor's carbon has no sink in the model's main runs, so any that stays shuts the face, and limits the growth by assumption. A lack of deposition by the precursor alone, or a window's upper end, is therefore no sign that it's stable. In the other limit, if its carbon can also become graphite with no barrier, which may be too easy, the precursor alone first goes on depositing at 50 °C in rev-vdW-DF2. Only bare C atoms and chains become graphite, so any other fragments can jam the face, and delay that by over 100 K.", "rev-vdW-DF2": 323.0, "r²SCAN+rVV10": 323.0, "optB88-vdW": 348.0, "RPBE": 723.0}, {"member": "η₂-CuAl(001)", "note": "Any metal from the precursor by itself grows at this compound face's rates, though it would soon cover the face, so such growth may be false. As the precursor lands, a ligand already lets go of much of its hold on the metal, so its binding includes that, and its first barriers aren't those of the whole molecule. Whether a search finds such a form is partly chance, and can make similar precursors' binding differ by over 2 eV. The precursor's carbon has no sink in the model's main runs, so any that stays shuts the face, and limits the growth by assumption. A lack of deposition by the precursor alone, or a window's upper end, is therefore no sign that it's stable. In the other limit, if its carbon can also become graphite with no barrier, which may be too easy, the precursor alone first goes on depositing at 525 °C in rev-vdW-DF2. Only bare C atoms and chains become graphite, so any other fragments can jam the face, and delay that by over 100 K.", "rev-vdW-DF2": 373.0, "r²SCAN+rVV10": 373.0, "optB88-vdW": 348.0, "RPBE": 498.0}, {"member": "θ-CuAl₂(001)", "note": "Perhaps lower in rev-vdW-DF2, r²SCAN+rVV10, optB88-vdW and RPBE. As the precursor lands, a ligand already lets go of much of its hold on the metal, so its binding includes that, and its first barriers aren't those of the whole molecule. Whether a search finds such a form is partly chance, and can make similar precursors' binding differ by over 2 eV. The precursor's carbon has no sink in the model's main runs, so any that stays shuts the face, and limits the growth by assumption. A lack of deposition by the precursor alone, or a window's upper end, is therefore no sign that it's stable. In the other limit, if its carbon can also become graphite with no barrier, which may be too easy, the precursor alone still stops up to 650 °C in rev-vdW-DF2. Other residues, or fragments that don't reach bare C, can still shut the face, so that is no sign of stability either. Near or below the simulated amounts of Cu* and N*, DFT's layers rebuild the face or react, so their saturation is unsure, and a real face may go on reacting.", "rev-vdW-DF2": 323.0, "r²SCAN+rVV10": 323.0, "optB88-vdW": 323.0, "RPBE": 323.0}, {"member": "θ-CuAl₂(101)", "note": "With shared crowding, 498 K. Any metal from the precursor by itself grows at this compound face's rates, though it would soon cover the face, so such growth may be false. As the precursor lands, a ligand already lets go of much of its hold on the metal, so its binding includes that, and its first barriers aren't those of the whole molecule. Whether a search finds such a form is partly chance, and can make similar precursors' binding differ by over 2 eV. The precursor's carbon has no sink in the model's main runs, so any that stays shuts the face, and limits the growth by assumption. A lack of deposition by the precursor alone, or a window's upper end, is therefore no sign that it's stable. In the other limit, if its carbon can also become graphite with no barrier, which may be too easy, the precursor alone first goes on depositing at 400 °C in rev-vdW-DF2. Only bare C atoms and chains become graphite, so any other fragments can jam the face, and delay that by over 100 K. Near or below the simulated amounts of Cu*, iPr-amd*, C* and N*, DFT's layers rebuild the face or react, so their saturation is unsure, and a real face may go on reacting.", "rev-vdW-DF2": 398.0, "r²SCAN+rVV10": 423.0, "optB88-vdW": 398.0, "RPBE": 448.0}], "agreement": {"margin": 25.0, "all methods but RPBE": {"on_each_member's_sign": {"agree": 4, "disagree": 0}, "on_each_pair's_order": {"agree": 2, "disagree": 0, "too_close_to_tell": 4}}, "all methods": {"on_each_member's_sign": {"agree": 4, "disagree": 0}, "on_each_pair's_order": {"agree": 1, "disagree": 3, "too_close_to_tell": 2}}, "r²SCAN+rVV10 against rev-vdW-DF2": {"on_each_member's_sign": {"agree": 4, "disagree": 0}, "on_each_pair's_order": {"agree": 4, "disagree": 0, "too_close_to_tell": 2}, "mean_difference": 6.25, "mean_absolute_difference_as_percent_of_the_mean_size": 1.8, "mean_absolute_difference_in_changes_between_members_as_percent_of_their_mean_size": 27.3}, "optB88-vdW against rev-vdW-DF2": {"on_each_member's_sign": {"agree": 4, "disagree": 0}, "on_each_pair's_order": {"agree": 2, "disagree": 0, "too_close_to_tell": 4}, "mean_difference": 0.0, "mean_absolute_difference_as_percent_of_the_mean_size": 3.5, "mean_absolute_difference_in_changes_between_members_as_percent_of_their_mean_size": 54.5}, "RPBE against rev-vdW-DF2": {"on_each_member's_sign": {"agree": 4, "disagree": 0}, "on_each_pair's_order": {"agree": 2, "disagree": 2, "too_close_to_tell": 2}, "mean_difference": 144.0, "mean_absolute_difference_as_percent_of_the_mean_size": 40.6, "mean_absolute_difference_in_changes_between_members_as_percent_of_their_mean_size": 463.6}}}, {"quantity": "the lowest temperature at which the precursor by itself goes on depositing if its carbon can also become graphite with no barrier, in K", "methods_and_checks": ["Our own mean-field simulations of thermal ALD on one face of the film, every 25 °C from 50 to 650 °C, with rate constants from plane-wave DFT: rev-vdW-DF2's structures and vibrations, and each functional's single points. Doses are 10 Pa of the precursor for 2 s and 100 Pa of each co-reactant for 10 s. optB88-vdW is close kin to rev-vdW-DF2, and RPBE has no dispersion, which can give a molecule a false barrier to landing. The model has only the film's own surface and buries free carbon only where a quantity says so, so it can miss the decomposition that ends a real window. It assumes that by-products never return, so that an uphill cycle can run, that a dose of Si or B limits itself, and that just one layer of a compound film can react in a cycle, and mixes freely. It also assumes that H and a co-reactant's own species don't crowd the precursor's, though in DFT's layers they do. Many windows rest on that, so a note gives rev-vdW-DF2's value with shared crowding where it differs. Each cycle has its own list of steps, whose choice can change a carbon-bearing precursor's growth hundreds of times, and decide whether there is any. A full layer can jam, since a step's products need their whole size in it, which can give a false lack of growth. Growth can be very sensitive to those sizes: making one residue 7% smaller cut one cycle's a hundredfold, and giving fragments that differ only in H their own sizes, in place of one, moved some onsets by over 200 K, in several functionals alike. Growth counts as the film's where it's near its composition, the precursor doesn't go on depositing with its residues, and no one foreign solid stays favoured, with over one atom a nm² of its foreign elements on the face, through all the doses (in unlimited growth, the precursor's) of the last cycle, or of most of the last ones where they swing. One usually is after some dose, so a real film may be impure. Growth doesn't count as self-limited where a longer dose of the precursor, or of a co-reactant with Al or Zn, was found to raise the deposit steeply, to several layers. All four functionals put every checked deposition from a halide, a carbonyl or RuO4 too far uphill, by about half of its enthalpy's mean size, so a lack of growth, or etching, may be false even where they agree. This model missed our pass mark against published processes (70% of each outcome right, and temperatures within 50 K, better than guessing their median and 75% in order). So did an earlier version, whose cases guided its changes. It ran at its own doses, on flat faces, and is fitted to no case, but wasn't built blind to any. Growth counted, self-limited or not, at any temperature that the paper tried, unless one foreign solid stayed favoured. The figures are rev-vdW-DF2's. Its new cases are too few for a pass. Of 6 processes that grew the metal, it grew it in 3, but all of those are just old cases with one more dose. In 6 that grew an oxide or a nitride, it grew no metal, but nothing else either. For 7 precursors, its temperatures of decomposition were a mean 219 K from the published ones (42% of the absolute temperature; +162 K with its sign), or 120 K (23%; +40 K) if their carbon can become graphite, against 85 K for guessing their median. Many of the published ones are only upper bounds, and one is disputed. On the old cases, which are no test of the changes, it grew the metal in 19 of the 24 that did (RPBE in 4, and rev-vdW-DF2 in 2 if every adsorbate crowds every other), and wrongly in 3 of the 11 that didn't. It was off by 78 K (16%; +58 K) in 18 lowest reported temperatures of growth, against 47 K for guessing, and by 267 K (50%; +255 K) in 8 of decomposition, or 126 K (24%; +37 K) with graphite, against 86 K. Temperatures outside 50 to 650 °C count as those ends, and without graphite 9 of the 15 precursors didn't decompose below 650 °C. Most of the processes that grew the metal burn the ligands of Ru, Rh or Ir, and none confirms the model's growth from a chloride, or of a silicide or an aluminide. The model also missed our pass mark on published processes for Co, Cu, Ni, Pt, W and four nitrides, with no silicide or aluminide among them. They were listed beforehand, but the model was then changed after runs on closely related cycles, and a few weren't calculated. In rev-vdW-DF2 it grew the metal in 13 of 15 that did (7 if every adsorbate crowds every other, and 4 in RPBE), though two of those were only a Cu precursor's own decomposition. The count stayed at 13 until more of nitrogen's steps were added, which made it 14, but that came after these results had been seen, so the gain is no test. It grew the metal in just 2 of 12 more that had been set aside as poorer tests. It grew a conducting nitride in 2 of 10 that did, and only from 450 °C. Of 28 that gave an oxide, another nitride or nothing, it wrongly grew the conductor in 11 (4 with that crowding), and nothing in 14. With O₂ or O₃ as the only co-reactant, all 12 processes of Co, Cu, Ni and W really gave oxides, but it gave the metal in 7. It was off by a mean 122 K (23% of the absolute temperature; +89 K with its sign) in 11 lowest reported temperatures of growth, most of all on the nitrides, against 79 K for guessing their median. In 11 temperatures of decomposition, many only bounds and none on Cu or Ni, it was off by 264 K (51%; +264 K), or 135 K (26%; +84 K) with graphite, against 66 K. Those figures count as 650 °C the 2 that didn't grow below that, and the 7 that didn't decompose (1 with graphite)."], "members": [{"member": "Cu(111)", "note": "No temperature can be given in RPBE. Perhaps lower in rev-vdW-DF2, r²SCAN+rVV10 and optB88-vdW. As the precursor lands, a ligand already lets go of much of its hold on the metal, so its binding includes that, and its first barriers aren't those of the whole molecule. Whether a search finds such a form is partly chance, and can make similar precursors' binding differ by over 2 eV. The precursor's carbon has no sink in the model's main runs, so any that stays shuts the face, and limits the growth by assumption. A lack of deposition by the precursor alone, or a window's upper end, is therefore no sign that it's stable. In the other limit, if its carbon can also become graphite with no barrier, which may be too easy, the precursor alone first goes on depositing at 50 °C in rev-vdW-DF2. Only bare C atoms and chains become graphite, so any other fragments can jam the face, and delay that by over 100 K.", "rev-vdW-DF2": 323.0, "r²SCAN+rVV10": 323.0, "optB88-vdW": 323.0}, {"member": "η₂-CuAl(001)", "note": "With shared crowding, 823 K. Any metal from the precursor by itself grows at this compound face's rates, though it would soon cover the face, so such growth may be false. As the precursor lands, a ligand already lets go of much of its hold on the metal, so its binding includes that, and its first barriers aren't those of the whole molecule. Whether a search finds such a form is partly chance, and can make similar precursors' binding differ by over 2 eV. The precursor's carbon has no sink in the model's main runs, so any that stays shuts the face, and limits the growth by assumption. A lack of deposition by the precursor alone, or a window's upper end, is therefore no sign that it's stable. In the other limit, if its carbon can also become graphite with no barrier, which may be too easy, the precursor alone first goes on depositing at 525 °C in rev-vdW-DF2. Only bare C atoms and chains become graphite, so any other fragments can jam the face, and delay that by over 100 K.", "rev-vdW-DF2": 798.0, "r²SCAN+rVV10": 823.0, "optB88-vdW": 773.0, "RPBE": 723.0}, {"member": "θ-CuAl₂(001)", "note": "No temperature can be given in rev-vdW-DF2, r²SCAN+rVV10, optB88-vdW and RPBE. As the precursor lands, a ligand already lets go of much of its hold on the metal, so its binding includes that, and its first barriers aren't those of the whole molecule. Whether a search finds such a form is partly chance, and can make similar precursors' binding differ by over 2 eV. The precursor's carbon has no sink in the model's main runs, so any that stays shuts the face, and limits the growth by assumption. A lack of deposition by the precursor alone, or a window's upper end, is therefore no sign that it's stable. In the other limit, if its carbon can also become graphite with no barrier, which may be too easy, the precursor alone still stops up to 650 °C in rev-vdW-DF2. Other residues, or fragments that don't reach bare C, can still shut the face, so that is no sign of stability either. Near or below the simulated amounts of Cu* and N*, DFT's layers rebuild the face or react, so their saturation is unsure, and a real face may go on reacting."}, {"member": "θ-CuAl₂(101)", "note": "With shared crowding, 698 K. Any metal from the precursor by itself grows at this compound face's rates, though it would soon cover the face, so such growth may be false. As the precursor lands, a ligand already lets go of much of its hold on the metal, so its binding includes that, and its first barriers aren't those of the whole molecule. Whether a search finds such a form is partly chance, and can make similar precursors' binding differ by over 2 eV. The precursor's carbon has no sink in the model's main runs, so any that stays shuts the face, and limits the growth by assumption. A lack of deposition by the precursor alone, or a window's upper end, is therefore no sign that it's stable. In the other limit, if its carbon can also become graphite with no barrier, which may be too easy, the precursor alone first goes on depositing at 400 °C in rev-vdW-DF2. Only bare C atoms and chains become graphite, so any other fragments can jam the face, and delay that by over 100 K. Near or below the simulated amounts of Cu*, iPr-amd*, C* and N*, DFT's layers rebuild the face or react, so their saturation is unsure, and a real face may go on reacting.", "rev-vdW-DF2": 673.0, "r²SCAN+rVV10": 498.0, "optB88-vdW": 723.0, "RPBE": 523.0}], "agreement": {"margin": 25.0, "all methods but RPBE": {"on_each_member's_sign": {"agree": 3, "disagree": 0}, "on_each_pair's_order": {"agree": 3, "disagree": 0}}, "all methods": {"on_each_member's_sign": {"agree": 3, "disagree": 0}, "on_each_pair's_order": {"agree": 3, "disagree": 0}}, "r²SCAN+rVV10 against rev-vdW-DF2": {"on_each_member's_sign": {"agree": 3, "disagree": 0}, "on_each_pair's_order": {"agree": 3, "disagree": 0}, "mean_difference": -50.0, "mean_absolute_difference_as_percent_of_the_mean_size": 11.1, "mean_absolute_difference_in_changes_between_members_as_percent_of_their_mean_size": 42.1}, "optB88-vdW against rev-vdW-DF2": {"on_each_member's_sign": {"agree": 3, "disagree": 0}, "on_each_pair's_order": {"agree": 3, "disagree": 0}, "mean_difference": 8.33, "mean_absolute_difference_as_percent_of_the_mean_size": 4.2, "mean_absolute_difference_in_changes_between_members_as_percent_of_their_mean_size": 15.8}, "RPBE against rev-vdW-DF2": {"on_each_member's_sign": {"agree": 2, "disagree": 0}, "on_each_pair's_order": {"agree": 1, "disagree": 0}, "mean_difference": -112.0, "mean_absolute_difference_as_percent_of_the_mean_size": 15.3, "mean_absolute_difference_in_changes_between_members_as_percent_of_their_mean_size": 60.0}}}, {"quantity": "the width of the film's window of self-limited growth up to 400 °C, in K (25 for each temperature in it)", "methods_and_checks": ["Our own mean-field simulations of thermal ALD on one face of the film, every 25 °C from 50 to 650 °C, with rate constants from plane-wave DFT: rev-vdW-DF2's structures and vibrations, and each functional's single points. Doses are 10 Pa of the precursor for 2 s and 100 Pa of each co-reactant for 10 s. optB88-vdW is close kin to rev-vdW-DF2, and RPBE has no dispersion, which can give a molecule a false barrier to landing. The model has only the film's own surface and buries free carbon only where a quantity says so, so it can miss the decomposition that ends a real window. It assumes that by-products never return, so that an uphill cycle can run, that a dose of Si or B limits itself, and that just one layer of a compound film can react in a cycle, and mixes freely. It also assumes that H and a co-reactant's own species don't crowd the precursor's, though in DFT's layers they do. Many windows rest on that, so a note gives rev-vdW-DF2's value with shared crowding where it differs. Each cycle has its own list of steps, whose choice can change a carbon-bearing precursor's growth hundreds of times, and decide whether there is any. A full layer can jam, since a step's products need their whole size in it, which can give a false lack of growth. Growth can be very sensitive to those sizes: making one residue 7% smaller cut one cycle's a hundredfold, and giving fragments that differ only in H their own sizes, in place of one, moved some onsets by over 200 K, in several functionals alike. Growth counts as the film's where it's near its composition, the precursor doesn't go on depositing with its residues, and no one foreign solid stays favoured, with over one atom a nm² of its foreign elements on the face, through all the doses (in unlimited growth, the precursor's) of the last cycle, or of most of the last ones where they swing. One usually is after some dose, so a real film may be impure. Growth doesn't count as self-limited where a longer dose of the precursor, or of a co-reactant with Al or Zn, was found to raise the deposit steeply, to several layers. All four functionals put every checked deposition from a halide, a carbonyl or RuO4 too far uphill, by about half of its enthalpy's mean size, so a lack of growth, or etching, may be false even where they agree. This model missed our pass mark against published processes (70% of each outcome right, and temperatures within 50 K, better than guessing their median and 75% in order). So did an earlier version, whose cases guided its changes. It ran at its own doses, on flat faces, and is fitted to no case, but wasn't built blind to any. Growth counted, self-limited or not, at any temperature that the paper tried, unless one foreign solid stayed favoured. The figures are rev-vdW-DF2's. Its new cases are too few for a pass. Of 6 processes that grew the metal, it grew it in 3, but all of those are just old cases with one more dose. In 6 that grew an oxide or a nitride, it grew no metal, but nothing else either. For 7 precursors, its temperatures of decomposition were a mean 219 K from the published ones (42% of the absolute temperature; +162 K with its sign), or 120 K (23%; +40 K) if their carbon can become graphite, against 85 K for guessing their median. Many of the published ones are only upper bounds, and one is disputed. On the old cases, which are no test of the changes, it grew the metal in 19 of the 24 that did (RPBE in 4, and rev-vdW-DF2 in 2 if every adsorbate crowds every other), and wrongly in 3 of the 11 that didn't. It was off by 78 K (16%; +58 K) in 18 lowest reported temperatures of growth, against 47 K for guessing, and by 267 K (50%; +255 K) in 8 of decomposition, or 126 K (24%; +37 K) with graphite, against 86 K. Temperatures outside 50 to 650 °C count as those ends, and without graphite 9 of the 15 precursors didn't decompose below 650 °C. Most of the processes that grew the metal burn the ligands of Ru, Rh or Ir, and none confirms the model's growth from a chloride, or of a silicide or an aluminide. The model also missed our pass mark on published processes for Co, Cu, Ni, Pt, W and four nitrides, with no silicide or aluminide among them. They were listed beforehand, but the model was then changed after runs on closely related cycles, and a few weren't calculated. In rev-vdW-DF2 it grew the metal in 13 of 15 that did (7 if every adsorbate crowds every other, and 4 in RPBE), though two of those were only a Cu precursor's own decomposition. The count stayed at 13 until more of nitrogen's steps were added, which made it 14, but that came after these results had been seen, so the gain is no test. It grew the metal in just 2 of 12 more that had been set aside as poorer tests. It grew a conducting nitride in 2 of 10 that did, and only from 450 °C. Of 28 that gave an oxide, another nitride or nothing, it wrongly grew the conductor in 11 (4 with that crowding), and nothing in 14. With O₂ or O₃ as the only co-reactant, all 12 processes of Co, Cu, Ni and W really gave oxides, but it gave the metal in 7. It was off by a mean 122 K (23% of the absolute temperature; +89 K with its sign) in 11 lowest reported temperatures of growth, most of all on the nitrides, against 79 K for guessing their median. In 11 temperatures of decomposition, many only bounds and none on Cu or Ni, it was off by 264 K (51%; +264 K), or 135 K (26%; +84 K) with graphite, against 66 K. Those figures count as 650 °C the 2 that didn't grow below that, and the 7 that didn't decompose (1 with graphite)."], "members": [{"member": "Cu(111)", "note": "As the precursor lands, a ligand already lets go of much of its hold on the metal, so its binding includes that, and its first barriers aren't those of the whole molecule. Whether a search finds such a form is partly chance, and can make similar precursors' binding differ by over 2 eV. The precursor's carbon has no sink in the model's main runs, so any that stays shuts the face, and limits the growth by assumption. A lack of deposition by the precursor alone, or a window's upper end, is therefore no sign that it's stable. In the other limit, if its carbon can also become graphite with no barrier, which may be too easy, the precursor alone first goes on depositing at 50 °C in rev-vdW-DF2. Only bare C atoms and chains become graphite, so any other fragments can jam the face, and delay that by over 100 K.", "rev-vdW-DF2": 0.0, "r²SCAN+rVV10": 0.0, "optB88-vdW": 0.0, "RPBE": 0.0}, {"member": "η₂-CuAl(001)", "note": "Any metal from the precursor by itself grows at this compound face's rates, though it would soon cover the face, so such growth may be false. As the precursor lands, a ligand already lets go of much of its hold on the metal, so its binding includes that, and its first barriers aren't those of the whole molecule. Whether a search finds such a form is partly chance, and can make similar precursors' binding differ by over 2 eV. The precursor's carbon has no sink in the model's main runs, so any that stays shuts the face, and limits the growth by assumption. A lack of deposition by the precursor alone, or a window's upper end, is therefore no sign that it's stable. In the other limit, if its carbon can also become graphite with no barrier, which may be too easy, the precursor alone first goes on depositing at 525 °C in rev-vdW-DF2. Only bare C atoms and chains become graphite, so any other fragments can jam the face, and delay that by over 100 K. In rev-vdW-DF2 at 400 °C a dose converts or removes nearly all of the main solid in the one layer within reach, so with a deeper reach it might go on.", "rev-vdW-DF2": 0.0, "r²SCAN+rVV10": 0.0, "optB88-vdW": 0.0, "RPBE": 0.0}, {"member": "θ-CuAl₂(001)", "note": "As the precursor lands, a ligand already lets go of much of its hold on the metal, so its binding includes that, and its first barriers aren't those of the whole molecule. Whether a search finds such a form is partly chance, and can make similar precursors' binding differ by over 2 eV. The precursor's carbon has no sink in the model's main runs, so any that stays shuts the face, and limits the growth by assumption. A lack of deposition by the precursor alone, or a window's upper end, is therefore no sign that it's stable. In the other limit, if its carbon can also become graphite with no barrier, which may be too easy, the precursor alone still stops up to 650 °C in rev-vdW-DF2. Other residues, or fragments that don't reach bare C, can still shut the face, so that is no sign of stability either. Near or below the simulated amounts of Cu* and N*, DFT's layers rebuild the face or react, so their saturation is unsure, and a real face may go on reacting.", "rev-vdW-DF2": 0.0, "r²SCAN+rVV10": 0.0, "optB88-vdW": 0.0, "RPBE": 0.0}, {"member": "θ-CuAl₂(101)", "note": "Any metal from the precursor by itself grows at this compound face's rates, though it would soon cover the face, so such growth may be false. As the precursor lands, a ligand already lets go of much of its hold on the metal, so its binding includes that, and its first barriers aren't those of the whole molecule. Whether a search finds such a form is partly chance, and can make similar precursors' binding differ by over 2 eV. The precursor's carbon has no sink in the model's main runs, so any that stays shuts the face, and limits the growth by assumption. A lack of deposition by the precursor alone, or a window's upper end, is therefore no sign that it's stable. In the other limit, if its carbon can also become graphite with no barrier, which may be too easy, the precursor alone first goes on depositing at 400 °C in rev-vdW-DF2. Only bare C atoms and chains become graphite, so any other fragments can jam the face, and delay that by over 100 K. In rev-vdW-DF2 at 50 to 300 and 400 °C a dose converts or removes nearly all of the main solid in the one layer within reach, so with a deeper reach it might go on. Near or below the simulated amounts of Cu*, iPr-amd*, C* and N*, DFT's layers rebuild the face or react, so their saturation is unsure, and a real face may go on reacting.", "rev-vdW-DF2": 0.0, "r²SCAN+rVV10": 0.0, "optB88-vdW": 0.0, "RPBE": 0.0}], "agreement": {"margin": 25.0, "all methods but RPBE": {"on_each_member's_sign": {"agree": 0, "disagree": 0, "too_close_to_tell": 4}, "on_each_pair's_order": {"agree": 0, "disagree": 0, "too_close_to_tell": 6}}, "all methods": {"on_each_member's_sign": {"agree": 0, "disagree": 0, "too_close_to_tell": 4}, "on_each_pair's_order": {"agree": 0, "disagree": 0, "too_close_to_tell": 6}}, "r²SCAN+rVV10 against rev-vdW-DF2": {"on_each_member's_sign": {"agree": 0, "disagree": 0, "too_close_to_tell": 4}, "on_each_pair's_order": {"agree": 0, "disagree": 0, "too_close_to_tell": 6}, "mean_difference": 0.0, "mean_absolute_difference_as_percent_of_the_mean_size": null, "mean_absolute_difference_in_changes_between_members_as_percent_of_their_mean_size": null}, "optB88-vdW against rev-vdW-DF2": {"on_each_member's_sign": {"agree": 0, "disagree": 0, "too_close_to_tell": 4}, "on_each_pair's_order": {"agree": 0, "disagree": 0, "too_close_to_tell": 6}, "mean_difference": 0.0, "mean_absolute_difference_as_percent_of_the_mean_size": null, "mean_absolute_difference_in_changes_between_members_as_percent_of_their_mean_size": null}, "RPBE against rev-vdW-DF2": {"on_each_member's_sign": {"agree": 0, "disagree": 0, "too_close_to_tell": 4}, "on_each_pair's_order": {"agree": 0, "disagree": 0, "too_close_to_tell": 6}, "mean_difference": 0.0, "mean_absolute_difference_as_percent_of_the_mean_size": null, "mean_absolute_difference_in_changes_between_members_as_percent_of_their_mean_size": null}}}]}